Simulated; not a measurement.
{"formula": "HfTcSn", "space_group": "I4/mmm", "property": "orbital make-up of the electronic states", "method": {"name": "r²SCAN, with Löwdin's projections of the states", "program": "our DFT code", "known_error": "In our tests on 61 crystals, our DFT code and VASP agreed within 0.05 eV on a centre and 1 point on a share nine times in ten, but another choice of orbitals often changes a share by 10 to 60% of itself, and typically moves a centre by 0.1 eV, or by 0.3 for an early metal's d and 0.7 for a metal's p."}, "notes": ["Our DFT code projects the states on free atoms' orbitals, made orthogonal by Löwdin's method, and our own script averages over energy, so counts and shares are approximate.", "A shell's centre is the mean energy of the middle 80% of its filled states, over all its element's atoms, and its marks are the means around their 10% and 90% points. Its count includes its share of the bonds, so a formally empty shell has one too.", "Energies are from the Fermi level, and states are counted down to −12 eV, or −17 for Hf 5d, Sn 5s and Sn 5p. A shell may have gaps between its marks, so its centre is a mean and needn't be a level. Weight in a distant band can pull a mark far out, and the centre too.", "Densities of states are of both spins, and are converged to about 5%, except beside narrow peaks and in dips. Those at the Fermi level are averaged over about 0.1 eV, so beside a steep edge they take in its tail.", "The rest of the states lies in shells that aren't named, such as most elements' outer s, or in no orbital, as between the atoms. Most metals' empty p shells aren't projected on, so their neighbours' counts and shares take in part of that weight.", "These states are calculated without spin–orbit coupling, which would split Hf 5d and Sn 5p."], "structure": {"cell": {"a": 4.336, "c": 13.133}, "sites": [["Hf", "4e", 0, 0, 0.1288], ["Tc", "4c", 0, 0.5, 0], ["Sn", "4e", 0, 0, 0.3645]], "relaxed_in": "r²SCAN", "starting_structure": "a guess, made by putting other elements into another crystal's structure, and relaxing or resizing it with learned potentials"}, "values": {"filled_shells": {"Hf 5d": {"electrons_per_atom": 2.9, "centre_eV": -2.54, "lower_mark_eV": -5.7, "upper_mark_eV": -0.9}, "Tc 4d": {"electrons_per_atom": 6.2, "centre_eV": -2.36, "lower_mark_eV": -4.3, "upper_mark_eV": -1.0}, "Sn 5s": {"electrons_per_atom": 1.4, "centre_eV": -8.03, "lower_mark_eV": -9.3, "upper_mark_eV": -4.1}, "Sn 5p": {"electrons_per_atom": 3.0, "centre_eV": -2.97, "lower_mark_eV": -5.1, "upper_mark_eV": -1.1}}, "states_at_the_fermi_level_per_eV_per_atom": 0.36, "mean_states_per_eV_per_atom_in_ranges_from_the_fermi_level": {"−1.5 to 0 eV": 0.7, "−0.3 to 0 eV": 0.25, "0 to 0.3 eV": 0.35, "0 to 1.5 eV": 0.51}, "shares_at_the_fermi_level_percent": {"Tc 4d": 59, "Hf 5d": 26, "Sn 5p": 9, "Sn 5s": 1, "the rest": 4}, "states_at_the_fermi_level_per_eV_per_atom_of_its_element": {"Hf 5d": 0.28, "Tc 4d": 0.64, "Sn 5s": 0.007, "Sn 5p": 0.1}}, "ground_state": {"method": "r²SCAN", "program": "our DFT code", "energy_above_hull_meV_per_atom": 0, "magnetic_order": "none"}, "notes_on_the_results": {"notes": ["Within 1.5 eV of the Fermi level the density of states, per eV and atom and averaged over about 0.1 eV, is highest (1.67) at −1.30 eV. It stays above half of that from −2.33 to −1.07 eV, which reaches beyond those 1.5 eV. Within 1.5 eV of the Fermi level it is lowest (0.21) at −0.20 eV."]}, "run_times": {"this_property": ["Our DFT code, r²SCAN single point with density of states (6 atoms, 9×9×9 k-mesh, 16×16×16 k-mesh for the density of states): 28 s on 16 vCPUs (Intel Xeon)."]}}